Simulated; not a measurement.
{"formula": "LiPa2Pt3", "space_group": "C2/m", "property": "plasma frequency and Fermi velocity", "method": {"name": "r²SCAN", "program": "The DFT code and BoltzTraP2 26.3.1", "known_error": "In our tests on 28 metals, its plasma frequencies missed the measured ones by 13% in the median and were mostly too high, most of all in the magnets Fe and FeSn, at 1.7 and 2.6 times the measured."}, "notes": ["BoltzTraP2 interpolated the bands from 514 irreducible k-points. The sums over the Fermi surface are at 300 K, without spin–orbit coupling. The plasma frequency is Drude's, unscreened. All electrons are taken to have one mean free path λ, which isn't calculated. Correlations that make electrons heavier are left out.", "In reality an actinide's 5f bands are much changed by spin–orbit coupling and by correlation, which are left out, so these figures are only a rough guide wherever those bands reach the Fermi level.", "The remaining notes are on the crystal's structure and ground state.", "Few compounds of Pa have been made, so a missing competing phase is likelier than usual.", "DFT can miss strong correlation in the 5f bands of protactinium, so the real states at the Fermi level may be quite different."], "structure": {"cell": {"a": 9.8, "b": 4.255, "c": 5.647, "beta": 98.03}, "sites": [["Li", "2a", 0, 0, 0], ["Pa", "4i", 0.3208, 0, 0.2762], ["Pt", "2c", 0, 0, 0.5], ["Pt", "4i", 0.3781, 0, 0.7911]], "relaxed_in": "r²SCAN", "starting_structure": "a guess, made by putting other elements into another crystal's structure, and relaxing or resizing it with learned potentials"}, "values": {"plasma_frequency_eV": 3.31, "rms_fermi_velocity_1e5_m_per_s": 3.04, "resistivity_times_mean_free_path_1e-16_ohm_m2": 14.9, "lowest_plasma_frequency_eV": 2.6, "highest_plasma_frequency_eV": 3.63, "resistivity_times_mean_free_path_along_best_axis_1e-16_ohm_m2": 12.7, "resistivity_times_mean_free_path_along_worst_axis_1e-16_ohm_m2": 22.1}, "ground_state": {"method": "r²SCAN", "program": "dft", "energy_above_hull_meV_per_atom": 0, "magnetic_order": "none"}, "notes_on_the_results": {"notes": ["The plasma frequency is 3.63 eV at 2° from c, 3.59 along b and 2.60 at 2° from the normal to the bc plane, with a root mean square of 3.31. On their own k-mesh, these sums have 0.88 states per eV and atom at the Fermi level.", "The resistivity times λ is 12.7 × 10⁻¹⁶ Ω m² normal to the ab plane, 12.9 along b and 22.1 along a, with a harmonic mean of 14.9."]}, "run_times": {"this_property": ["r²SCAN single point with band energies (6 atoms, 392 k-points, bands at 186 k-points): 25 s on 4 vCPUs (Intel Xeon).", "r²SCAN single point with band energies, 2 runs (6 atoms, 392 k-points): 6 s (bands at 320 k-points) and 7 s (bands at 514 k-points) on 16 vCPUs (AMD EPYC).", "BoltzTraP2, band interpolation and Boltzmann transport, 2 runs (6 atoms): 4 s (5 bands, 186 irreducible k-points) and 5 s (6 bands, 514 irreducible k-points) on 4 vCPUs (AMD EPYC).", "Together these used 5.7 vCPU-minutes."]}}